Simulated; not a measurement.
{"title": "Ordered monolayers of R–COOH (R = phenyl) on bare NiAl(110)", "method": "Plane-wave PAW DFT in VASP 6.6.1, at 0 K with no vibrations. rev-vdW-DF2 relaxed the structures, and r²SCAN+rVV10, optB88-vdW and BEEF-vdW are single points on those. The three vdW-DFs use VASP's recommended PAW datasets at 500 eV, and r²SCAN+rVV10 harder ones at 600 eV. The single points have real-space projectors, a dipole correction and on a metal a finer mesh of k-points than the relaxations. Smearing is Gaussian, of 0.15 eV on a metal and otherwise 0.03, and energies are extrapolated to none. At each density, rigid molecules with extended chains were packed from random starts, the learned potential PET-MAD-S with D3 relaxed and varied the best of those, and DFT relaxed the lowest few. The free molecule is the lowest of up to four conformers, with its chain extended. A further search started with a ring lying flat on the face, and kept only layers whose every molecule is bound to it.", "known_errors": "This kind of calculation missed our marks against measured monolayers, each of which was compared at its measured density, or else at the one with the lowest energy per molecule. For 33 layers the change of work function was off by 0.5 to 0.6 eV (69 to 87%, by the functional), mostly too negative, which is about as poor as guessing one value. Only 8 of those were measured from a clean face, and there rev-vdW-DF2 was off by 0.4 eV (56%). The tilts of 22 were off by 23° (109%), mostly too large. The thicknesses of 13 were off by 18%, and the densities of 18 by 19%, both mostly too small. The energies are unchecked. A second, harder search of 55 random layers found a packing over 0.1 eV lower for 3 of them, by up to 0.3 eV (16%). It moved their changes of work function, which depend strongly on the packing, by about 0.14 eV (12%) on average, and by up to 1.6 eV. Finer k-points moved 16 layers' energies by at most 0.02 eV (0.3% on average). The layer is a perfect crystal with at most three molecules in its cell, on a flat face. So small a cell can space the heads unevenly, which overstates a layer's crowding. A real layer has disordered chains, domains and pinholes, and may rebuild the face, as thiolates do on Cu, Ag and Au by binding adatoms. The search started from the stated form of the head, with acidic protons free to move, so another form may be lower. No barrier to forming the layer, or to its falling apart, was calculated. The energies leave out the entropy that a gas loses on binding, and any solvent, so they don't by themselves say which density forms. ", "face": {"name": "bare NiAl(110)", "made": "The slab was cut from the bulk crystal, with 4 atomic layers. The lowest 2 are held at the bulk's places. It keeps the lattice constants of r²SCAN+rVV10, and was relaxed again in each layer's own cell."}, "molecule": {"formula": "C₇H₆O₂", "smiles": "OC(=O)c1ccccc1", "R": "phenyl"}, "equation": "R–COOH → RCOO* + ½ H₂", "notation": "* marks what is on the face, and a negative energy is downhill from the clean face and the gas. A tilt is from the face's normal, and the thickness runs from the clean face's highest atom to each molecule's highest, both other than H, and is averaged over the cell's molecules. The change of work function is that of the vacuum level over the face, against that under the slab.", "layers": [{"molecules_per_nm²": 4.33, "area_per_molecule_Å²": 23.1, "molecules_in_the_cell": 2, "k_points": "7×5", "energy_of_the_equation_per_molecule_eV": {"rev-vdW-DF2": -1.89, "r²SCAN+rVV10": -1.92, "optB88-vdW": -2.17, "BEEF-vdW": -1.72}, "energy_per_area_in_rev-vdW-DF2_eV_per_nm²": -8.2, "change_of_work_function_eV": {"rev-vdW-DF2": -1.96, "r²SCAN+rVV10": -2.15, "optB88-vdW": -1.92, "BEEF-vdW": -1.9}, "work_function_of_the_clean_slab_eV": {"rev-vdW-DF2": 4.92, "r²SCAN+rVV10": 4.86, "optB88-vdW": 4.88, "BEEF-vdW": 4.89}, "tilt_of_each_tail_degrees": [12, 12], "thickness_Å": 6.8, "each_molecule's_bonds_to_the_face_Å": ["O–Al 1.89, O–Al 1.89", "O–Al 1.89, O–Al 1.90"], "packings_relaxed_with_the_potential": 80, "DFT's_other_packings_above_it_eV_per_molecule": [0.01, 0.05]}, {"molecules_per_nm²": 3.46, "area_per_molecule_Å²": 28.9, "molecules_in_the_cell": 2, "k_points": "5×6", "energy_of_the_equation_per_molecule_eV": {"rev-vdW-DF2": -1.81, "r²SCAN+rVV10": -1.84, "optB88-vdW": -2.06, "BEEF-vdW": -1.63}, "energy_per_area_in_rev-vdW-DF2_eV_per_nm²": -6.3, "change_of_work_function_eV": {"rev-vdW-DF2": -1.9, "r²SCAN+rVV10": -2.08, "optB88-vdW": -1.85, "BEEF-vdW": -1.82}, "work_function_of_the_clean_slab_eV": {"rev-vdW-DF2": 4.89, "r²SCAN+rVV10": 4.86, "optB88-vdW": 4.88, "BEEF-vdW": 4.89}, "tilt_of_each_tail_degrees": [5, 3], "thickness_Å": 6.9, "each_molecule's_bonds_to_the_face_Å": ["O–Al 1.88, O–Al 1.89", "O–Al 1.88, O–Al 1.90"], "packings_relaxed_with_the_potential": 80, "DFT's_other_packings_above_it_eV_per_molecule": [0.0, 0.02]}], "between_the_densities": {"molecules_per_nm²_with_the_lowest_energy_per_molecule": {"rev-vdW-DF2": 4.33, "r²SCAN+rVV10": 4.33, "optB88-vdW": 4.33, "BEEF-vdW": 4.33}, "one_density_is_within_0.05_eV_of_the_lowest_in_every_method": true, "energy_of_each_added_molecule_eV": {"from 3.46 to 4.33 per nm²": {"rev-vdW-DF2": -2.2, "r²SCAN+rVV10": -2.2, "optB88-vdW": -2.6, "BEEF-vdW": -2.1}}, "note": "An added molecule's energy is a small difference between two layers, which magnifies their errors several times."}, "structure_of_one_layer": {"molecules_per_nm²": 4.33, "cell_Å": [[5.715, 0.0, 0.0], [0.0, 8.082, 0.0], [0.0, 0.0, 30.0]], "atoms_Å": ["Ni 2.86 6.06 1.00 held", "Al 4.29 0.00 1.00 held", "Ni 2.86 0.00 3.02 held", "Al 4.29 2.02 3.02 held", "Ni 2.86 2.02 5.12", "Al 4.29 4.04 5.01", "Ni 2.86 4.07 6.88", "Al 4.28 6.05 7.36", "Ni 2.86 2.02 1.00 held", "Al 4.29 4.04 1.00 held", "Ni 2.86 4.04 3.02 held", "Al 4.29 6.06 3.02 held", "Ni 2.86 6.06 5.04", "Al 4.29 -0.00 5.01", "Ni 2.87 -0.03 6.89", "Al 4.29 2.01 7.36", "Ni 0.00 6.06 1.00 held", "Al 1.43 0.00 1.00 held", "Ni 0.00 0.00 3.02 held", "Al 1.43 2.02 3.02 held", "Ni 0.00 2.02 5.04", "Al 1.43 4.04 5.02", "Ni -0.01 4.01 6.88", "Al 1.44 6.06 7.33", "Ni 0.00 2.02 1.00 held", "Al 1.43 4.04 1.00 held", "Ni 0.00 4.04 3.02 held", "Al 1.43 6.06 3.02 held", "Ni -0.00 6.06 5.12", "Al 1.43 -0.00 5.02", "Ni -0.01 0.03 6.88", "Al 1.42 2.01 7.33", "O 3.98 2.03 9.23", "C 2.85 2.18 9.81", "O 1.72 2.15 9.19", "C 2.83 2.44 11.26", "C 1.73 3.10 11.83", "C 1.73 3.41 13.19", "C 2.82 3.03 13.99", "C 3.90 2.35 13.43", "C 3.92 2.07 12.06", "H 0.89 3.38 11.19", "H 0.89 3.95 13.62", "H 2.81 3.26 15.06", "H 4.75 2.04 14.05", "H 4.78 1.56 11.60", "O 1.14 6.19 9.19", "C 0.02 6.21 9.81", "O -1.12 6.06 9.23", "C 0.03 6.47 11.27", "C -1.06 6.10 12.07", "C -1.03 6.38 13.43", "C 0.05 7.06 13.99", "C 1.13 7.44 13.19", "C 1.14 7.13 11.83", "H -1.91 5.59 11.61", "H -1.88 6.07 14.06", "H 0.06 7.29 15.06", "H 1.98 7.99 13.62", "H 1.97 7.42 11.19"]}, "run_times": ["rev-vdW-DF2 relaxation of a molecule in VASP, with the learned potential PET-MAD-S choosing the steps (15 atoms): 346 s on 32 vCPUs (AMD EPYC).", "single points of a molecule in VASP, in rev-vdW-DF2, optB88-vdW, BEEF-vdW (15 atoms): 244 s on 32 vCPUs (AMD EPYC).", "single points of a molecule in VASP, in r²SCAN+rVV10 (15 atoms): 182 s on 32 vCPUs (AMD EPYC).", "rev-vdW-DF2 relaxation of a molecule in VASP, with the learned potential PET-MAD-S choosing the steps (2 atoms): 160 s on 8 vCPUs (AMD EPYC).", "single points of a molecule in VASP, in rev-vdW-DF2, optB88-vdW, BEEF-vdW (2 atoms): 206 s on 8 vCPUs (AMD EPYC).", "single points of a molecule in VASP, in r²SCAN+rVV10 (2 atoms): 183 s on 8 vCPUs (AMD EPYC).", "search over packings with the learned potential PET-MAD-S and D3, 4 runs (60 to 68 atoms): 178 to 478 s each on 32 vCPUs (AMD EPYC, Intel Xeon).", "rev-vdW-DF2 relaxation in VASP, with the learned potential PET-MAD-S choosing the steps, 6 runs (60 to 68 atoms): 814 to 2,939 s each on 32 vCPUs (AMD EPYC, Intel Xeon).", "rev-vdW-DF2 relaxation in VASP, with the learned potential PET-MAD-S choosing the steps, 7 runs (32 to 40 atoms): 637 to 1,166 s each on 16 vCPUs (AMD EPYC, Intel Xeon).", "single points in VASP, in rev-vdW-DF2, optB88-vdW, BEEF-vdW, 5 runs (60 to 68 atoms): 1,378 to 3,306 s each on 32 vCPUs (AMD EPYC, Intel Xeon).", "single points in VASP, in rev-vdW-DF2, optB88-vdW, BEEF-vdW, 5 runs (32 to 40 atoms): 1,207 to 2,716 s each on 16 vCPUs (AMD EPYC, Intel Xeon).", "single points in VASP, in r²SCAN+rVV10, 4 runs (32 to 68 atoms): 3,583 to 6,427 s each on 32 vCPUs (AMD EPYC, Intel Xeon).", "single points in VASP, in rev-vdW-DF2, with spin, 2 runs (60 to 68 atoms): 440 to 774 s each on 32 vCPUs (AMD EPYC)."]}